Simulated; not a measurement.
{"material": "P4₁2₁2 Ti₅Si₄(001) on P-42₁m BaS₃(001)", "family": "metals on semiconductors and insulators", "design": {"substrate": "BaS3", "film": "Ti5Si4", "fit": 1}, "method": "One abrupt interface between two stoichiometric slabs in vacuum, at 0 K, with the film strained to the substrate. Indices are on the axes of each space group's standard setting. Each crystal was relaxed beforehand in r²SCAN+rVV10 in VASP. The learned potential PET-MAD ranked its faces and endings, and with D3 chose the arrangement, and but for magnetic metals and some other magnets set the film's thinning and inner displacements and each slab's far face, which DFT holds as they are. r²SCAN+rVV10 in our DFT code (PAW, 480 eV, dipole correction) relaxed up to 6 Å on each side of the interface, and the same atoms of each slab alone, for up to three pairs of endings. The values are those of the pair with the highest work of separation less the cost of its two cuts, which is the potential's less what the bare slabs gain in DFT. Band edges are those of the unstrained bulk crystals in HSE06, plus any spin–orbit shift from r²SCAN in VASP, lined up by the atoms' potentials in each slab's middle, and followed to the interface along any field there.", "check_against_measurements": {"summary": "The barriers were compared with published measurements on 249 pairs, whatever face was measured and with a pair's two barriers related by its measured gap, and were 0.45 eV off for electrons and 0.53 for holes (root mean square), with the largest misses on wide gaps. Their differences between two substrates under one metal beat predicting none, though for electrons only narrowly without the gaps of over 5 eV, but those between two metals on one substrate didn't: they were 0.44 eV off against 0.38, though 70% of those measured at 0.2 eV or more had the right sign. The works were compared with those of 62 pairs, mostly from liquid drops on ceramics or glass and then raised by 28% (the median by which the solid metals' calculated surface energies exceed their liquids' measured surface tensions), and were 0.76 J/m² too high on average, most of all on nitrides, SiC and diamond, and their differences were worse than predicting none (1.04 against 0.54 J/m²). The dipole is unchecked. Where two metals' barriers were calculated to differ by 0.65 eV or more, the measured difference was typically a third of that, so a ranking of metals is the calculation's, and may not hold in real contacts. The 25 electron barriers that were calculated at 0.6 eV or less, with 1.5 eV or more for holes, were 0.5 eV too low on average. About a fifth of the library was added after this comparison: most of its magnets, ordered alloys and semimetals, every crystal of over 24 atoms, and those with Pr, Nd or a noble gas. Eleven electron barriers with those metals, seven of them Cr's, were then 0.77 eV off, or 0.43 without Cr on BN, which was 2.2 eV too low. Three more were stopped unfinished.", "properties": {"electron barrier": {"bar": "missed, with an error in a change of substrate of 0.63 eV, against a bar of 0.40 and 1.31 for predicting no change", "least_change_taken_as_resolved": "0.65 eV"}, "hole barrier": {"bar": "missed, with an error in a change of substrate of 0.80 eV, against a bar of 0.40 and 1.71 for predicting no change", "least_change_taken_as_resolved": "0.8 eV"}}, "failed": {"a barrier's change between two metals on one substrate": "an error of 0.44 eV, against a bar of 0.40 and 0.38 for predicting no change", "work of separation": "an error in a change of 1.04 J/m², against a bar of 0.45 and 0.54 for predicting no change"}}, "known_limit": "Against measurements of liquid metals on crystals with a gap, this method's works of separation did worse than predicting no change. They are those of ideal, clean faces, and can be many times the measured ones, above all on diamond, SiC and nitrides.", "warnings": ["Only those faces of Ti₅Si₄ that have small cells were tried, so it may have one of lower energy.", "Nothing tests how far the two crystals would react in time, or whether this interface could be grown. Other faces, endings or oxygen contents can give very different values."], "caution": "Some of these results are doubtful; see the notes after them.", "substrate": {"formula": "BaS3", "space_group": "P-42_1m", "lattice_lengths_A": [6.869, 6.869, 4.164], "face": "(001)", "cells_in_the_ending": 1, "outer_planes_before_relaxing": "S₂, S at 1.1 Å, Ba₂ at 2.0 Å, S at 2.9 Å (the cut goes through a plane of S₄, and leaves it partly filled, with S₂)", "on_the_relaxed_bare_face": "each element's outermost atom lies at a depth of 0.0 Å for S and 1.8 Å for Ba", "hse06_gap_eV": 2.45, "r2scan_rvv10_gap_without_spin_orbit_coupling_eV": 1.77, "spin_orbit_coupling_included": true, "bare_ionisation_energy_eV": 6.47, "bare_electron_affinity_eV": 4.02}, "film": {"formula": "Ti5Si4", "space_group": "P4_12_12", "lattice_lengths_A": [6.679, 6.679, 12.144], "face": "(001)", "cells_in_the_ending": 1, "outer_planes_before_relaxing": "Si, Ti at 0.4 Å, Ti at 0.8 Å, Ti at 1.2 Å (the cut goes through a plane of Si₂, and leaves it partly filled, with Si)", "on_the_relaxed_bare_face": "each element's outermost atom lies at a depth of 0.0 Å for Si and 0.7 Å for Ti", "note": "The lattice lengths are the unstrained crystal's, and the bare levels the strained film's.", "bare_work_function_eV": 4.02}, "fit": "1 cell of Ti₅Si₄(001) on 1 of BaS₃(001), with [010] along [100], in 47.2 Å² and 76 atoms; the film is strained by +2.9% and +2.9% in the plane and −1.2% along its normal", "values": {"electron_barrier_eV": 0.93, "hole_barrier_eV": 1.52, "work_of_separation_J_per_m2": 3.4, "shortest_distance_across_A": 2.32, "interface_dipole_eV": -0.93}, "standard_errors": {}, "definitions": {"electron_barrier_eV": "The substrate's conduction edge less the Fermi level.", "hole_barrier_eV": "The Fermi level less the substrate's valence edge.", "work_of_separation_J_per_m2": "The energy to part the interface into two relaxed slabs, with the film still strained.", "shortest_distance_across_A": "The shortest distance between an atom of the substrate and one of the film.", "interface_dipole_eV": "How far joining raises the film's levels against the substrate's, from where a common vacuum level puts them."}, "search": ["the learned potential PET-MAD, with D3's dispersion, relaxed 48 placings of 3 pairs of endings, and has a work of separation of 3.55 J/m² for this one", "BaS₃ ends, before relaxing and in one cell of its face, in S₂, S at 1.1 Å, Ba₂ at 2.0 Å, S at 2.9 Å (the cut goes through a plane of S₄, and leaves it partly filled, with S₂)", "Ti₅Si₄ ends, before relaxing and in one cell of its face, in Si, Ti at 0.4 Å, Ti at 0.8 Å, Ti at 1.2 Å (the cut goes through a plane of Si₂, and leaves it partly filled, with Si)", "Ti₅Si₄ is chiral, and the search may have laid it in either hand"], "other_endings": ["in the same DFT with Ti₅Si₄ ending in Ti, Ti at 0.4 Å, Si₂ at 0.9 Å, Ti₂ at 1.5 Å, which ranks 0.32 J/m² behind: electron barrier 0.73 eV, hole barrier 1.72 eV, dipole −1.08 eV and work of separation 2.94 J/m², with a bare work function of 3.67 eV for Ti₅Si₄ and Ti–S nearest across (its joined cell's furthest atom, of S, moved 3.59 Å; less sure, for a rearranged joined cell and the start of a reaction or of mixing)", "in the same DFT with Ti₅Si₄ ending in Ti, Si₂ at 0.5 Å, Ti₂ at 1.1 Å, Si₂ at 1.8 Å, which ranks 0.62 J/m² behind: electron barrier 0.59 eV, hole barrier 1.86 eV, dipole −0.21 eV and work of separation 2.64 J/m², with a bare work function of 4.40 eV for Ti₅Si₄ and Si–S nearest across (its joined cell's furthest atom, of S, moved 3.28 Å; less sure, for a rearranged joined cell and the start of a reaction or of mixing)"], "bonding": "shortest distance across 2.32 Å (Ti–S, the film's atom first); contacts within 1.17 times their covalent radii and 0.7 Å of both atoms' shortest: Ti–S 14.8 per nm² at 2.32–2.55 Å, Si–Ba 2.1 per nm² at 3.41 Å", "structure": {"cell_A": [[6.869, 0.0, 0.0], [0.0, 6.869, 0.0], [0.0, 0.0, 46.08]], "symbols": "S S S Ba Ba S S S S S S Ba Ba S S S S S S Ba Ba S S S S S S Ba Ba S S S S S S Ba Ba S S S Si Ti Ti Si Si Ti Ti Ti Si Si Ti Ti Si Si Ti Ti Ti Si Si Ti Ti Si Si Ti Ti Ti Si Si Ti Ti Si Si Ti Ti Ti Si", "substrate_atoms": 40, "positions_from_the_learned_potential_A": [[1.2, 4.65, 6.72], [5.65, 2.23, 6.71], [6.86, 3.44, 7.88], [6.86, 0.01, 8.57], [3.43, 3.44, 8.57], [3.44, 0.0, 9.44], [2.2, 1.24, 10.54], [4.67, 5.63, 10.54], [1.24, 4.68, 10.8], [5.62, 2.19, 10.81], [6.87, 3.43, 11.92], [0.0, 0.0, 12.78], [3.43, 3.43, 12.78], [3.43, 0.0, 13.65], [2.2, 1.23, 14.77], [4.67, 5.64, 14.77], [1.23, 4.67, 14.96], [5.64, 2.2, 14.96], [0.0, 3.43, 16.08], [0.0, 0.0, 16.95], [3.43, 3.43, 16.95], [3.43, 0.0, 17.81], [2.2, 1.23, 18.93], [4.67, 5.64, 18.93], [1.23, 4.67, 19.12], [5.64, 2.2, 19.12], [0.0, 3.43, 20.25], [0.0, 0.0, 21.11], [3.43, 3.43, 21.11], [3.44, 6.86, 22.02], [2.21, 1.23, 23.16], [4.67, 5.63, 23.15], [1.23, 4.65, 23.3], [5.62, 2.19, 23.25], [6.86, 3.41, 24.4], [6.85, 0.03, 25.21], [3.49, 3.42, 25.25], [1.52, 2.54, 27.74], [5.09, 1.62, 27.2], [2.55, 6.0, 26.69], [1.96, 2.06, 39.37], [3.8, 3.62, 39.09], [0.43, 0.2, 39.02], [5.22, 1.52, 38.55], [2.5, 5.65, 38.45], [0.51, 3.58, 37.9], [5.13, 5.78, 37.67], [2.9, 1.12, 37.12], [4.92, 3.25, 36.88], [0.82, 5.99, 36.7], [6.25, 1.12, 36.17], [2.88, 4.56, 36.09], [1.43, 2.58, 35.55], [4.24, 6.64, 35.38], [6.25, 4.59, 35.02], [4.04, 2.35, 34.62], [1.81, 0.14, 34.24], [6.59, 2.18, 33.86], [3.83, 4.95, 33.67], [1.84, 3.51, 33.16], [5.27, 0.14, 33.09], [0.4, 5.56, 32.6], [3.13, 1.47, 32.36], [5.22, 3.5, 32.01], [0.57, 1.3, 31.6], [2.86, 5.87, 31.3], [0.82, 3.88, 30.86], [4.85, 1.08, 30.71], [6.25, 5.91, 30.25], [2.7, 2.42, 29.96], [4.22, 4.41, 29.59], [1.48, 0.25, 29.51], [6.26, 2.6, 29.07], [1.55, 4.8, 28.46], [4.01, 6.83, 28.4], [5.82, 5.0, 27.92]], "relaxed_positions_A": [[1.2, 4.65, 6.72], [5.65, 2.23, 6.71], [6.86, 3.44, 7.88], [6.86, 0.01, 8.57], [3.43, 3.44, 8.57], [3.44, 0.0, 9.44], [2.2, 1.24, 10.54], [4.67, 5.63, 10.54], [1.24, 4.68, 10.8], [5.62, 2.19, 10.81], [6.87, 3.43, 11.92], [0.0, 0.0, 12.78], [3.43, 3.43, 12.78], [3.43, 0.0, 13.65], [2.2, 1.23, 14.77], [4.67, 5.64, 14.77], [1.23, 4.67, 14.96], [5.64, 2.2, 14.96], [0.0, 3.43, 16.08], [0.0, 0.0, 16.95], [3.43, 3.43, 16.95], [3.43, 0.0, 17.81], [2.2, 1.23, 18.93], [4.67, 5.64, 18.93], [1.23, 4.67, 19.12], [5.64, 2.2, 19.12], [0.0, 3.43, 20.25], [0.0, 0.0, 21.11], [3.43, 3.43, 21.11], [3.43, 6.88, 21.99], [2.21, 1.26, 23.12], [4.67, 5.66, 23.12], [1.23, 4.68, 23.28], [5.62, 2.21, 23.23], [6.84, 3.45, 24.38], [6.86, 0.09, 25.26], [3.49, 3.48, 25.29], [1.48, 2.49, 27.73], [5.05, 1.66, 27.19], [2.51, 6.02, 26.7], [1.98, 2.01, 39.38], [3.81, 3.57, 39.1], [0.45, 0.15, 39.02], [5.23, 1.46, 38.55], [2.51, 5.6, 38.46], [0.53, 3.52, 37.9], [5.14, 5.72, 37.67], [2.91, 1.07, 37.12], [4.94, 3.2, 36.88], [0.83, 5.94, 36.71], [6.26, 1.07, 36.17], [2.89, 4.51, 36.1], [1.44, 2.53, 35.55], [4.26, 6.59, 35.38], [6.27, 4.54, 35.02], [4.05, 2.3, 34.62], [1.83, 0.09, 34.24], [6.6, 2.13, 33.87], [3.84, 4.9, 33.67], [1.85, 3.46, 33.15], [5.27, 0.08, 33.07], [0.42, 5.51, 32.62], [3.14, 1.41, 32.36], [5.23, 3.47, 31.99], [0.56, 1.25, 31.57], [2.89, 5.78, 31.29], [0.82, 3.83, 30.87], [4.85, 1.02, 30.68], [6.27, 5.86, 30.26], [2.72, 2.37, 29.96], [4.23, 4.39, 29.57], [1.49, 0.21, 29.49], [6.23, 2.63, 29.07], [1.56, 4.72, 28.46], [4.01, 6.82, 28.36], [5.83, 5.05, 27.9]], "largest_force_eV_per_A": 0.047}, "notes_on_the_results": {"warnings": ["BaS₃'s bare levels, and so the dipole, are those of its partly filled plane, and may be far from a real surface's. So may the line-up, where the crystals hardly bond.", "The joined cell has rearranged, moving an atom of S in BaS₃ by 4.1 Å, and another search could end elsewhere.", "The crystals have begun to react or mix, and the values include that. These atoms have lost at least half of their shortest bonds to their own crystal, and are bonded to the other: 3 S of BaS₃ (from S to Ti)."]}, "run_times": ["structure search with the learned potential PET-MAD and D3 (76 atoms): 272 s on 16 vCPUs (Intel Xeon).", "r²SCAN+rVV10 potentials and edges of a bulk crystal in our DFT code (8 atoms): 10 s on 16 vCPUs (Intel Xeon).", "HSE06 band edges of a bulk crystal in our DFT code (8 atoms): 15 s on 16 vCPUs (Intel Xeon).", "r²SCAN+rVV10 relaxation of a slab in our DFT code, 7 runs (36 to 76 atoms): 24 to 130 s each on 16 vCPUs (AMD EPYC, Intel Xeon).", "r²SCAN+rVV10 single point of a slab in our DFT code, 7 runs (36 to 76 atoms): 38 to 383 s each on 16 vCPUs (AMD EPYC, Intel Xeon)."]}